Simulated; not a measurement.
{"series": "Pairs of S on a site of N with a defect on a site of N in zinc-blende BN, at the charge +2", "what_changes": "the partner", "about": "These values are gathered from the members' own records, and the series may have further members that aren't given here. A pair of members is compared in the methods that have both. The methods disagree on it if two put it in opposite orders, each by more than any stated margin, and it's otherwise too close to tell if one is within that margin. Signs are counted likewise. A percentage is null where the mean size is within the margin. Agreement between methods doesn't show that they're right.", "quantities": [{"quantity": "the relaxation volume with the Fermi level tied to the conduction band's edge, in Å³", "methods_and_checks": ["Plane-wave PAW DFT, from supercells' stresses, with each method on its own lattice. Against measurements, and as a share of their mean size, HSE06 missed the volumes of 12 dopants in Si, Ge, GaAs and diamond by 20% on average, the pressure shifts of 16 levels in Si, Ge, GaAs and InP by 19%, and the traceless dipoles of 6 defects in Si and diamond by 26%, with every clear sign right. Most of those levels' shifts are largely the band's own. No other host was checked, and so no oxide or nitride."], "members": [{"member": "O on a site of N", "note": "In the search this pair lay above its separated parts at every Fermi level, so it isn't bound, and would last only while they can't move.", "HSE06": 11.1, "DD-r²SCAN": 11.3, "r²SCAN": 11.5}, {"member": "S on a site of N", "note": "In the search this pair lay above its separated parts at every Fermi level, so it isn't bound, and would last only while they can't move.", "HSE06": 19.7, "DD-r²SCAN": 20.0, "r²SCAN": 20.3}], "agreement": {"margin": 0.7, "all methods": {"on_each_member's_sign": {"agree": 2, "disagree": 0}, "on_each_pair's_order": {"agree": 1, "disagree": 0}}, "DD-r²SCAN against HSE06": {"on_each_member's_sign": {"agree": 2, "disagree": 0}, "on_each_pair's_order": {"agree": 1, "disagree": 0}, "mean_difference": 0.25, "mean_absolute_difference_as_percent_of_the_mean_size": 1.6, "mean_absolute_difference_in_changes_between_members_as_percent_of_their_mean_size": 1.2}, "r²SCAN against HSE06": {"on_each_member's_sign": {"agree": 2, "disagree": 0}, "on_each_pair's_order": {"agree": 1, "disagree": 0}, "mean_difference": 0.5, "mean_absolute_difference_as_percent_of_the_mean_size": 3.2, "mean_absolute_difference_in_changes_between_members_as_percent_of_their_mean_size": 2.3}}}]}